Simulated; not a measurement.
{"film": "amorphous In–Ga–Zn oxide (In:Ga:Zn = 1:2:1)", "defect": "an oxygen vacancy", "series": "Oxygen vacancies in amorphous In–Ga–Zn oxide (In:Ga:Zn = 1:2:1), from site to site", "method": "Plane-wave PAW DFT in our DFT code, at the one k-point (¼, ¼, ¼) and at the film's own fixed lattice. r²SCAN found the structures, with the middle of a smooth cutoff at 330 eV in the searches and then at 540 eV. HSE06, DD-PBE0 and HISS are single points at those structures, at 510 eV. DD-PBE0 has 1/ε∞ = 0.287 of exact exchange, by the film's calculated ε∞, and HISS is a double range-separated hybrid. An even number of electrons was relaxed without spin, and then tested for a lower magnetic state in r²SCAN, but in the hybrids only at saddles with a narrow gap. \"HSE06, relaxed\" is no single point, but has each structure converged again in HSE06. At each charge DFT relaxed starting structures about the site, and for a full shell that stayed there a learned potential proposed more. The lowest form at the site was taken, which needn't be the lowest in the cell. Where hops were searched, it then settled, step by step, into any lower minimum that it reaches with its electrons kept, either over less than 0.2 eV or, if that minimum is no hop away, by a way no higher than its lowest hop. Values are for the settled form unless they say otherwise. A vacancy lies at that O site of the perfect film which is left over when all O are matched to those by the least movement, so it can move while trapped electrons stay on some of the same metals. An ionised one often settles at another site, and its main level then includes that move. Annealing, which wasn't done, would let an ionised one find lower sites and the glass close up further about it, and so raise its levels. A hop moves an O or H by over 1.5 Å to another site, or changes what an H is bonded to. It keeps any trapped electrons at every minimum and saddle on its way, and in r²SCAN has a barrier back of at least 0.15 eV. Its barrier is r²SCAN's highest saddle over the start, with no zero-point energy or correction for images. Where it has several, those within 0.1 eV of that one were tested too, and some lower ones, as where its prefactor is large. Its rate adds the waiting time over any of them that lengthens the wait by a quarter or more in some method. An untested one may still be the slowest. A rate is along that one way, and counts no time in any minimum but the start. A hop's end may fall further. A single hop may be undone, so these aren't the activation energies of diffusion. Climbing-image nudged elastic bands (NEBs) ran towards the likeliest neighbouring minima. A saddle was sought at each hump, and any that converged was relaxed down both sides, until saddles, or NEBs with no hump, joined the two ends, or a few rounds had run. The lowest hops found are given, with each sort of end in turn. Rates are from harmonic transition-state theory with quantum modes and no thermal expansion, times Skodje and Truhlar's tunnelling factor for a parabolic barrier. A prefactor is one saddle's rate divided by exp(−barrier/kT), so it includes the zero-point energy, which the barrier leaves out. Every method's rate has r²SCAN's prefactor, in which any other mode within 15 cm⁻¹ of zero counts as 15. The modes are the whole cell's, at the lower cutoff. Structures and charges are r²SCAN's. In, Ga and Zn count as bonded to O within 2.65, 2.35 and 2.5 Å, and to H within 2.45, 2.2 and 2.25. A bond to O is broken or made if it passes that by 0.15 Å on both sides. Coordinates are in Å from the O, the vacant site, the H or the middle of two H.", "film's_making": "The film is modelled by 8 cubic, periodic and stoichiometric cells of 171 atoms, with no surface and no hydrogen of their own. A learned potential cooled each from a melt, at 10 K/ps from 1,900 to 700 K, at no pressure. r²SCAN relaxed the cells to zero pressure, though a cube keeps a shear stress of about 1 GPa, and aged them: it put a vacancy (neutral, and +2) or a proton at each O, or a hydride beside each metal atom, relaxed, undid that and relaxed again, and kept any form that was over 0.04 eV lower with no O–O or metal–metal bond. A wider search can still find lower ones. A sputtered or ALD film isn't made so, and its structure may differ.", "known_errors": "At 34 sites r²SCAN's search was repeated with twice the effort and another seed. Of their 50 lowest barriers, 37 stayed within 0.05 eV. The rest moved by a median of 24%, and three several-fold, mostly as the defect began in another form. At the full cutoff and with opposite finite differences, 12 hops' r²SCAN prefactors moved by 0.08 of a decade (root mean square; 20%), but the harmonic approximation itself wasn't tested. Converged again in cells eight times as large, in r²SCAN at the lower cutoff, 61 barriers moved by 0.10 eV (root mean square; 12% of their mean), and most where the defect rearranges the film widely. Nine more had saddles whose filled level lay over r²SCAN's conduction edge or within 0.3 eV of it, and at least four of those ionised. Even with their electrons kept at the defect, the nine fell by 25% on average (17% in HSE06 at those structures), and two by over 75%. At the same structures, 31 r²SCAN barriers differed in VASP by 0.05 eV (root mean square; 6%). Against the RPA at the same structures, 36 barriers of defects with H were on average 12% lower in r²SCAN, and 7 to 8% in HSE06 and DD-PBE0, while HISS's scattered by 12%. For 24 of bare vacancies, the root mean square difference was 5% in HSE06 and DD-PBE0, 10% in r²SCAN and 14% in HISS. ", "lab_check": "We found no measured barrier or rate that is known to be this defect's, so these values are unchecked. Models of films' anneals and transistors' drift that were built on like calculations have missed their tests against measurements.", "cell": {"atoms": "In18 Ga36 Zn18 O99", "side_Å": 12.86, "film's_density_g/cm³": 5.66}, "site": "cell 1, site 136 (Ga3), an O that was chosen at random, apart from its cell's others", "charges": [{"charge": "+2", "start": {"vacant_O_site_in_the_perfect_film": {"its_metals_(and_how_many_O_each_has)": "Ga at 1.88 Å (5 O), Ga at 1.93 Å (5 O), Ga at 1.98 Å (5 O)", "Bader_charge_e": -1.35, "electron's_potential_energy_over_the_mean_at_O_eV": 0.25}}, "search": "12 relaxations at neighbouring places, 21 NEBs and 21 saddles, after pooling with another search in this cell", "hops": [{"hop": "the vacancy moves", "saddles_on_the_way": 2, "at_the_highest": "a rearrangement on the way", "film's_change": {"furthest_move": "O by 2.05 Å", "move_over_0.5_Å": "4 O and 1 In", "bonds_broken": "1 In–O and 1 Ga–O", "bonds_made": "2 In–O, 1 Ga–O and 1 Zn–O"}, "saddle": {"its_unstable_mode_moves_most": "O", "moving_O's_metals": "Ga at 1.82 Å (4 O), Zn at 1.90 Å (4 O), Zn at 2.03 Å (5 O)", "atoms_within_3.5_Å_of_the_moving_O_xyz": "O 0.00 0.00 0.00; Ga -0.69 -1.13 -1.25; Zn 0.60 1.77 -0.31; Zn 0.25 -0.97 1.76; O -1.69 -1.29 1.47; Ga -2.53 0.24 0.95; O -1.38 0.01 -2.50; O 2.60 1.00 -0.75; O 2.16 -0.10 2.05; O 0.47 -2.60 -1.67; Ga 3.11 -0.27 0.46; O -0.39 0.50 3.10; O -1.99 -2.48 -0.87; O 1.29 2.78 1.24; O -3.00 1.43 -0.39", "imaginary_wavenumber_cm⁻¹": 95}, "end": {"metals_about_the_emptied_site": "Ga2Zn"}, "end_over_the_start_eV": {"r²SCAN": 0.02, "HSE06": 0.05, "DD-PBE0": 0.03, "HISS": -0.05, "HSE06, relaxed": 0.05}, "barrier_eV": {"r²SCAN": 0.47, "HSE06": 0.46, "DD-PBE0": 0.42, "HISS": 0.25, "HSE06, relaxed": 0.45}, "barrier's_range_across_methods": {"eV": 0.22, "percent_of_their_mean": 53}, "zero-point_change_eV": 0.06, "other_saddles_that_slow_it": [{"over_r²SCAN's_highest_eV": {"r²SCAN": -0.02, "HSE06": -0.02, "DD-PBE0": -0.01, "HISS": 0.07}, "imaginary_wavenumber_cm⁻¹": 70, "zero-point_change_eV": 0.03, "prefactor_THz": {"100 °C": 2.1, "250 °C": 2.6, "400 °C": 2.8}}], "rates": {"100 °C": {"prefactor_THz": 0.67, "log10_of_the_rate_per_second": {"r²SCAN": 5.5, "HSE06": 5.5, "DD-PBE0": 6.1, "HISS": 7.9, "HSE06, relaxed": 5.6}, "range_in_decades": 2.4}, "250 °C": {"prefactor_THz": 0.96, "log10_of_the_rate_per_second": {"r²SCAN": 7.4, "HSE06": 7.5, "DD-PBE0": 7.8, "HISS": 9.1, "HSE06, relaxed": 7.5}, "range_in_decades": 1.7}, "400 °C": {"prefactor_THz": 1.1, "log10_of_the_rate_per_second": {"r²SCAN": 8.5, "HSE06": 8.5, "DD-PBE0": 8.8, "HISS": 9.8, "HSE06, relaxed": 8.5}, "range_in_decades": 1.4}}, "notes": ["Its rates count the other saddle given too, while the barrier and the prefactor beside them are those of r²SCAN's highest alone. A height over it is from single points at both saddles, as the search left them, with spin tested only at a narrow gap. Relaxed HSE06 takes HSE06's."]}, {"hop": "the vacancy moves", "saddles_on_the_way": 2, "film's_change": {"furthest_move": "O by 1.62 Å", "move_over_0.5_Å": "7 O, 2 Ga and 1 Zn", "bonds_broken": "1 In–O, 1 Ga–O and 2 Zn–O", "bonds_made": "1 In–O, 3 Ga–O and 4 Zn–O"}, "saddle": {"its_unstable_mode_moves_most": "O", "moving_O's_metals": "Ga at 1.82 Å (4 O), Ga at 1.86 Å (5 O)", "atoms_within_3.5_Å_of_the_moving_O_xyz": "O 0.00 0.00 0.00; Ga 1.34 -0.21 -1.21; Ga -1.51 0.97 -0.50; Zn -0.54 0.84 2.47; O -1.05 1.05 -2.34; O -2.19 0.90 1.47; In -1.57 -2.26 -0.53; O 2.82 -0.21 -0.08; O -2.80 -0.47 -0.53; Ga 2.35 1.11 1.30; O 0.18 -0.91 2.76; O 1.11 -1.65 -2.26; O 1.91 1.03 -2.50; O 1.22 1.84 2.59; O -2.22 -2.19 1.48", "imaginary_wavenumber_cm⁻¹": 128}, "end": {"metals_about_the_emptied_site": "Ga3Zn"}, "end_over_the_start_eV": {"r²SCAN": 0.21, "HSE06": 0.23, "DD-PBE0": 0.23, "HISS": 0.29, "HSE06, relaxed": 0.22}, "barrier_eV": {"r²SCAN": 0.6, "HSE06": 0.63, "DD-PBE0": 0.63, "HISS": 0.68, "HSE06, relaxed": 0.62}, "barrier's_range_across_methods": {"eV": 0.08, "percent_of_their_mean": 12}, "zero-point_change_eV": -0.02, "rates": {"100 °C": {"prefactor_THz": 14.0, "log10_of_the_rate_per_second": {"r²SCAN": 5.0, "HSE06": 4.7, "DD-PBE0": 4.6, "HISS": 4.0, "HSE06, relaxed": 4.7}, "range_in_decades": 1.0}, "250 °C": {"prefactor_THz": 13.0, "log10_of_the_rate_per_second": {"r²SCAN": 7.3, "HSE06": 7.1, "DD-PBE0": 7.0, "HISS": 6.6, "HSE06, relaxed": 7.1}, "range_in_decades": 0.7}, "400 °C": {"prefactor_THz": 13.0, "log10_of_the_rate_per_second": {"r²SCAN": 8.6, "HSE06": 8.4, "DD-PBE0": 8.4, "HISS": 8.0, "HSE06, relaxed": 8.4}, "range_in_decades": 0.6}}}, {"hop": "the vacancy moves", "saddles_on_the_way": 1, "film's_change": {"furthest_move": "O by 2.19 Å", "move_over_0.5_Å": "6 O, 2 Ga and 3 Zn", "bonds_broken": "3 Ga–O and 3 Zn–O", "bonds_made": "1 In–O, 5 Ga–O and 5 Zn–O"}, "saddle": {"its_unstable_mode_moves_most": "O", "moving_O's_metals": "Ga at 1.80 Å (4 O), Zn at 2.00 Å (4 O)", "atoms_within_3.5_Å_of_the_moving_O_xyz": "O 0.00 0.00 0.00; Ga 1.14 -0.70 1.21; Zn -1.34 1.45 0.33; Ga -2.29 -1.44 -0.32; O 1.06 -1.27 -2.18; Ga 1.05 0.50 -2.51; Ga 0.54 -2.63 -1.02; O 0.32 -0.47 2.88; O -2.92 0.37 -0.12; O 1.82 -2.33 0.30; O -0.56 2.32 1.92; O -0.41 1.61 -2.59; O -1.08 -2.97 -0.30; O -1.98 -1.23 -2.18; O 2.90 -0.50 1.79", "imaginary_wavenumber_cm⁻¹": 114}, "end": {"metals_about_the_emptied_site": "Ga3"}, "end_over_the_start_eV": {"r²SCAN": -0.75, "HSE06": -0.75, "DD-PBE0": -0.75, "HISS": -0.65, "HSE06, relaxed": -0.74}, "barrier_eV": {"r²SCAN": 0.73, "HSE06": 0.82, "DD-PBE0": 0.85, "HISS": 1.01, "HSE06, relaxed": 0.82}, "barrier's_range_across_methods": {"eV": 0.27, "percent_of_their_mean": 32}, "zero-point_change_eV": -0.06, "rates": {"100 °C": {"prefactor_THz": 48.0, "log10_of_the_rate_per_second": {"r²SCAN": 3.8, "HSE06": 2.6, "DD-PBE0": 2.1, "HISS": 0.1, "HSE06, relaxed": 2.6}, "range_in_decades": 3.7}, "250 °C": {"prefactor_THz": 38.0, "log10_of_the_rate_per_second": {"r²SCAN": 6.5, "HSE06": 5.7, "DD-PBE0": 5.4, "HISS": 3.9, "HSE06, relaxed": 5.7}, "range_in_decades": 2.6}, "400 °C": {"prefactor_THz": 34.0, "log10_of_the_rate_per_second": {"r²SCAN": 8.0, "HSE06": 7.4, "DD-PBE0": 7.1, "HISS": 6.0, "HSE06, relaxed": 7.4}, "range_in_decades": 2.1}}}, {"hop": "the vacancy moves", "saddles_on_the_way": 3, "at_the_highest": "a rearrangement on the way", "film's_change": {"furthest_move": "O by 2.90 Å", "move_over_0.5_Å": "7 O, 3 Ga, 2 Zn and 1 In", "bonds_broken": "1 In–O, 2 Ga–O and 2 Zn–O", "bonds_made": "2 In–O, 4 Ga–O and 2 Zn–O"}, "saddle": {"its_unstable_mode_moves_most": "In", "moving_O's_metals": "Ga at 1.77 Å (4 O), Zn at 1.93 Å (4 O)", "atoms_within_3.5_Å_of_the_moving_O_xyz": "O 0.00 0.00 0.00; Ga -1.10 -0.12 1.38; Zn -0.16 1.61 -1.06; Ga 1.95 -1.45 0.33; O 0.56 -2.59 0.23; O 2.59 -0.03 -0.67; O -1.75 1.67 1.60; In -0.45 -2.36 -1.68; O 1.38 2.65 -0.46; O -2.14 -1.70 1.39; O -2.32 -1.41 -1.60; Ga 2.88 1.65 -0.01", "imaginary_wavenumber_cm⁻¹": 86}, "end": {"metals_about_the_emptied_site": "InGaZn"}, "end_over_the_start_eV": {"r²SCAN": -0.02, "HSE06": 0.03, "DD-PBE0": 0.0, "HISS": 0.0, "HSE06, relaxed": 0.03}, "barrier_eV": {"r²SCAN": 0.84, "HSE06": 0.95, "DD-PBE0": 0.98, "HISS": 1.14, "HSE06, relaxed": 0.95}, "barrier's_range_across_methods": {"eV": 0.3, "percent_of_their_mean": 31}, "zero-point_change_eV": -0.05, "other_saddles_that_slow_it": [{"over_r²SCAN's_highest_eV": {"r²SCAN": -0.04, "HSE06": -0.07, "DD-PBE0": -0.1, "HISS": -0.19}, "imaginary_wavenumber_cm⁻¹": 110, "zero-point_change_eV": -0.02, "prefactor_THz": {"100 °C": 7.0, "250 °C": 6.5, "400 °C": 6.3}}], "rates": {"100 °C": {"prefactor_THz": 11.0, "log10_of_the_rate_per_second": {"r²SCAN": 1.6, "HSE06": 0.2, "DD-PBE0": -0.3, "HISS": -2.3, "HSE06, relaxed": 0.1}, "range_in_decades": 3.9}, "250 °C": {"prefactor_THz": 8.6, "log10_of_the_rate_per_second": {"r²SCAN": 4.7, "HSE06": 3.7, "DD-PBE0": 3.4, "HISS": 2.0, "HSE06, relaxed": 3.6}, "range_in_decades": 2.7}, "400 °C": {"prefactor_THz": 7.7, "log10_of_the_rate_per_second": {"r²SCAN": 6.4, "HSE06": 5.7, "DD-PBE0": 5.4, "HISS": 4.3, "HSE06, relaxed": 5.6}, "range_in_decades": 2.1}}, "notes": ["Its rates count the other saddle given too, while the barrier and the prefactor beside them are those of r²SCAN's highest alone. A height over it is from single points at both saddles, as the search left them, with spin tested only at a narrow gap. Relaxed HSE06 takes HSE06's."]}]}, {"charge": "0", "start": {"vacant_O_site_in_the_perfect_film": {"its_metals_(and_how_many_O_each_has)": "Ga at 1.88 Å (5 O), Ga at 1.93 Å (5 O), Ga at 1.98 Å (5 O)", "Bader_charge_e": -1.35, "electron's_potential_energy_over_the_mean_at_O_eV": 0.25}, "trapped_electrons": {"in_a_bond_whose_level_is_mixed_with_r²SCAN's_highest_valence_state,_or_lies_under_it": "Ga with 4 O (and gains 0.40 e), Ga with 3 O (and gains 0.87 e)", "closest_of_those_metals": "Ga–Ga at 2.61 Å, against 3.70 in the perfect film"}}, "search": "13 relaxations at neighbouring places, 18 NEBs and 24 saddles", "ionising": "It can give electrons to the conduction band. In r²SCAN the lowest such way found has its top 0.64 eV over the start. That is only an upper bound, and has no rate, since the band lies well over its true edge at this k-point. That way is lower than any hop that was found at this charge, so in r²SCAN it would probably ionise first.", "hops": [{"hop": "the vacancy moves", "saddles_on_the_way": 2, "film's_change": {"furthest_move": "O by 2.17 Å", "move_over_0.5_Å": "3 O, 1 Ga and 1 Zn", "bonds_broken": "6 Ga–O and 2 Zn–O", "bonds_made": "2 Ga–O and 1 Zn–O"}, "saddle": {"its_unstable_mode_moves_most": "O", "moving_O's_metals": "Zn at 1.87 Å (4 O), Ga at 1.95 Å (5 O), Ga at 2.16 Å (3 O)", "atoms_within_3.5_Å_of_the_moving_O_xyz": "O 0.00 0.00 0.00; Zn -0.12 1.86 0.14; Ga -0.15 -1.79 -0.76; Ga 1.98 -0.78 0.36; Ga -2.20 -0.29 1.08; O -1.13 -1.81 1.26; O 1.39 2.10 1.37; O -0.29 -1.32 -2.55; O -2.89 0.91 -0.22; Zn 0.47 -1.81 2.45; O 2.20 -0.68 2.25; Zn 0.09 0.37 -3.26; O -0.10 3.05 -1.39; O 3.40 0.19 -0.48; O -0.23 -0.27 3.44", "imaginary_wavenumber_cm⁻¹": 180}, "end": {"trapped_electrons": {"of_the_highest_filled_level": "Ga with 3 O has 23% (and gains 0.77 e), Ga with 4 O has 12% (and gains 0.34 e)", "closest_of_those_metals": "Ga–Ga at 2.50 Å, against 2.80 in the perfect film"}, "metals_about_the_emptied_site": "Ga2Zn"}, "end_over_the_start_eV": {"r²SCAN": 1.19, "HSE06": 1.18, "DD-PBE0": 1.19, "HISS": 1.09, "HSE06, relaxed": 1.17}, "barrier_eV": {"r²SCAN": 1.53, "HSE06": 1.57, "DD-PBE0": 1.61, "HISS": 1.69, "HSE06, relaxed": 1.56}, "barrier's_range_across_methods": {"eV": 0.16, "percent_of_their_mean": 10}, "zero-point_change_eV": -0.04, "rates": {"100 °C": {"prefactor_THz": 170.0, "log10_of_the_rate_per_second": {"r²SCAN": -6.5, "HSE06": -6.9, "DD-PBE0": -7.4, "HISS": -8.7, "HSE06, relaxed": -6.9}, "range_in_decades": 2.2}, "250 °C": {"prefactor_THz": 160.0, "log10_of_the_rate_per_second": {"r²SCAN": -0.6, "HSE06": -0.9, "DD-PBE0": -1.3, "HISS": -2.1, "HSE06, relaxed": -0.8}, "range_in_decades": 1.5}, "400 °C": {"prefactor_THz": 160.0, "log10_of_the_rate_per_second": {"r²SCAN": 2.7, "HSE06": 2.5, "DD-PBE0": 2.2, "HISS": 1.5, "HSE06, relaxed": 2.5}, "range_in_decades": 1.2}}}]}], "note_on_the_runs": "A run of rough relaxations has up to four, with the time of all and the steps of the longest.", "run_times": ["rough r²SCAN relaxations of a search, in our DFT code, 7 runs (170 atoms): 68 to 606 s each on 8 vCPUs (AMD EPYC).", "rough r²SCAN bands, with their saddles and descents, in our DFT code, 37 runs (170 atoms): 106 to 1,618 s each on 8 vCPUs (AMD EPYC).", "a rough r²SCAN saddle and its descents, in our DFT code, 2 runs (170 atoms): 309 to 467 s each on 4 vCPUs (AMD EPYC, AMD EPYC 9755).", "r²SCAN saddle search and single point, in our DFT code, 6 runs (170 atoms): 178 to 495 s each on 8 vCPUs (AMD EPYC, AMD EPYC 9755).", "single points in HSE06, DD-PBE0, HISS, with the search for lower states, in our DFT code, 2 runs (170 atoms): 38 s each on one H100.", "HSE06 saddle search and single point, in our DFT code (170 atoms): 33 s on one H100.", "r²SCAN relaxation and single point, in our DFT code, 5 runs (170 atoms): 252 to 292 s each on 8 vCPUs (AMD EPYC, Intel Xeon).", "HSE06 relaxation and single point, in our DFT code (170 atoms): 22 s on one H100.", "the whole cell's rough r²SCAN force constants, by finite differences, in our DFT code, 5 runs (170 atoms): 170 to 224 s each on one H200.", "the whole cell's rough r²SCAN force constants, by finite differences, in our DFT code, 4 runs (170 atoms): 171 to 196 s each on one H100.", "single points in HSE06, DD-PBE0, HISS, with the search for lower states, in our DFT code, 8 runs (170 atoms): 40 to 96 s each on one H200.", "HSE06 saddle search and single point, in our DFT code, 4 runs (170 atoms): 26 to 39 s each on one H200.", "HSE06 relaxation and single point, in our DFT code, 4 runs (170 atoms): 22 to 36 s each on one H200.", "rough r²SCAN bands, with their saddles and descents, in our DFT code, 2 runs (170 atoms): 555 to 650 s each on 4 vCPUs (AMD EPYC).", "single points in r²SCAN, HSE06, DD-PBE0, HISS, with the search for lower states, in our DFT code, 4 runs (170 atoms): 44 to 87 s each on one H100."]}